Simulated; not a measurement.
{"material": "P6/mmm TaB₂(0001) on P-3m1 PtS₂(0001)", "family": "metals on semiconductors and insulators", "design": {"substrate": "PtS2", "film": "TaB2", "fit": 1}, "method": "One abrupt interface between two stoichiometric slabs in vacuum, at 0 K, with the film strained to the substrate. Indices are on the axes of each space group's standard setting. Each crystal was relaxed beforehand in r²SCAN+rVV10 in VASP. The learned potential PET-MAD ranked its faces and endings, and with D3 chose the arrangement, and but for magnetic metals and some other magnets set the film's thinning and inner displacements and each slab's far face, which DFT holds as they are. r²SCAN+rVV10 in our DFT code (PAW, 480 eV, dipole correction) relaxed up to 6 Å on each side of the interface, and the same atoms of each slab alone, for up to three pairs of endings. The values are those of the pair with the highest work of separation less the cost of its two cuts, which is the potential's less what the bare slabs gain in DFT. Band edges are those of the unstrained bulk crystals in HSE06, plus any spin–orbit shift from r²SCAN in VASP, lined up by the atoms' potentials in each slab's middle, and followed to the interface along any field there.", "check_against_measurements": {"summary": "The barriers were compared with published measurements on 249 pairs, whatever face was measured and with a pair's two barriers related by its measured gap, and were 0.45 eV off for electrons and 0.53 for holes (root mean square), with the largest misses on wide gaps. Their differences between two substrates under one metal beat predicting none, though for electrons only narrowly without the gaps of over 5 eV, but those between two metals on one substrate didn't: they were 0.44 eV off against 0.38, though 70% of those measured at 0.2 eV or more had the right sign. The works were compared with those of 62 pairs, mostly from liquid drops on ceramics or glass and then raised by 28% (the median by which the solid metals' calculated surface energies exceed their liquids' measured surface tensions), and were 0.76 J/m² too high on average, most of all on nitrides, SiC and diamond, and their differences were worse than predicting none (1.04 against 0.54 J/m²). The dipole is unchecked. Where two metals' barriers were calculated to differ by 0.65 eV or more, the measured difference was typically a third of that, so a ranking of metals is the calculation's, and may not hold in real contacts. The 25 electron barriers that were calculated at 0.6 eV or less, with 1.5 eV or more for holes, were 0.5 eV too low on average. About a fifth of the library was added after this comparison: most of its magnets, ordered alloys and semimetals, every crystal of over 24 atoms, and those with Pr, Nd or a noble gas. Eleven electron barriers with those metals, seven of them Cr's, were then 0.77 eV off, or 0.43 without Cr on BN, which was 2.2 eV too low. Three more were stopped unfinished.", "properties": {"electron barrier": {"bar": "missed, with an error in a change of substrate of 0.63 eV, against a bar of 0.40 and 1.31 for predicting no change", "least_change_taken_as_resolved": "0.65 eV"}, "hole barrier": {"bar": "missed, with an error in a change of substrate of 0.80 eV, against a bar of 0.40 and 1.71 for predicting no change", "least_change_taken_as_resolved": "0.8 eV"}}, "failed": {"a barrier's change between two metals on one substrate": "an error of 0.44 eV, against a bar of 0.40 and 0.38 for predicting no change", "work of separation": "an error in a change of 1.04 J/m², against a bar of 0.45 and 0.54 for predicting no change"}}, "known_limit": "Against measurements of liquid metals on crystals with a gap, this method's works of separation did worse than predicting no change. They are those of ideal, clean faces, and can be many times the measured ones, above all on diamond, SiC and nitrides.", "warnings": ["Nothing tests how far the two crystals would react in time, or whether this interface could be grown. Other faces, endings or oxygen contents can give very different values."], "substrate": {"formula": "PtS2", "space_group": "P-3m1", "lattice_lengths_A": [3.556, 3.556, 5.094], "face": "(0001)", "cells_in_the_ending": 1, "outer_planes_before_relaxing": "S, Pt at 1.2 Å, S at 2.5 Å", "on_the_relaxed_bare_face": "each element's outermost atom lies at a depth of 0.0 Å for S and 1.2 Å for Pt", "hse06_gap_eV": 1.2, "r2scan_rvv10_gap_without_spin_orbit_coupling_eV": 0.73, "spin_orbit_coupling_included": true, "bare_ionisation_energy_eV": 5.98, "bare_electron_affinity_eV": 4.78}, "film": {"formula": "TaB2", "space_group": "P6/mmm", "lattice_lengths_A": [3.082, 3.082, 3.31], "face": "(0001)", "cells_in_the_ending": 1, "outer_planes_before_relaxing": "Ta, B₂ at 1.7 Å", "on_the_relaxed_bare_face": "each element's outermost atom lies at a depth of 0.0 Å for Ta and 1.5 Å for B", "note": "The lattice lengths are the unstrained crystal's, and the bare levels the strained film's.", "bare_work_function_eV": 4.91}, "fit": "4 cells of TaB₂(0001) on 3 of PtS₂(0001), with [2-1-10] along [1-100], in 32.9 Å² and 93 atoms; the film is strained by −0.1% and −0.1% in the plane and +0.2% along its normal", "values": {"electron_barrier_eV": 0.7, "hole_barrier_eV": 0.5, "work_of_separation_J_per_m2": 2.68, "shortest_distance_across_A": 2.43, "interface_dipole_eV": -0.58}, "standard_errors": {}, "definitions": {"electron_barrier_eV": "The substrate's conduction edge less the Fermi level.", "hole_barrier_eV": "The Fermi level less the substrate's valence edge.", "work_of_separation_J_per_m2": "The energy to part the interface into two relaxed slabs, with the film still strained.", "shortest_distance_across_A": "The shortest distance between an atom of the substrate and one of the film.", "interface_dipole_eV": "How far joining raises the film's levels against the substrate's, from where a common vacuum level puts them."}, "search": ["the learned potential PET-MAD, with D3's dispersion, relaxed 32 placings of 2 pairs of endings, and has a work of separation of 2.88 J/m² for this one", "PtS₂ ends, before relaxing and in one cell of its face, in S, Pt at 1.2 Å, S at 2.5 Å", "TaB₂ ends, before relaxing and in one cell of its face, in Ta, B₂ at 1.7 Å"], "other_endings": [], "bonding": "shortest distance across 2.43 Å (Ta–S, the film's atom first); contacts within 1.17 times their covalent radii and 0.7 Å of both atoms' shortest: Ta–S 21.3 per nm² at 2.43–2.56 Å", "structure": {"cell_A": [[0.0, 6.159, 0.0], [-5.334, -3.08, 0.0], [0.0, 0.0, 50.4]], "symbols": "S Pt S S Pt S S Pt S S Pt S S Pt S S Pt S S Pt S S Pt S S Pt S S Pt S S Pt S S Pt S S Pt S S Pt S S Pt S B B Ta B B Ta B B Ta B B Ta B B Ta B B Ta B B Ta B B Ta B B Ta B B Ta B B Ta B B Ta B B Ta B B Ta B B Ta B B Ta", "substrate_atoms": 45, "positions_from_the_learned_potential_A": [[-1.78, 1.02, 7.06], [-3.56, -0.01, 8.3], [-3.56, 2.05, 9.51], [-1.78, 1.03, 12.14], [-3.56, -0.0, 13.37], [-3.56, 2.05, 14.59], [-1.78, 1.03, 17.24], [-3.56, -0.0, 18.46], [-3.56, 2.05, 19.69], [-1.78, 1.03, 22.33], [-3.56, -0.0, 23.56], [-3.56, 2.05, 24.78], [-1.74, 0.98, 27.23], [-3.55, -0.02, 28.41], [-3.56, 2.07, 29.58], [-3.56, 4.1, 7.06], [-0.0, 6.15, 8.3], [-0.0, 2.05, 9.51], [-3.56, -2.05, 12.14], [0.0, 0.0, 13.37], [-0.0, 2.05, 14.59], [-3.56, -2.05, 17.24], [0.0, 0.0, 18.46], [-0.0, 2.05, 19.69], [-3.56, -2.05, 22.33], [0.0, 0.0, 23.56], [-0.0, 2.05, 24.78], [-3.56, -2.01, 27.26], [-0.01, 6.15, 28.38], [-0.02, 2.11, 30.1], [-0.0, 4.1, 7.06], [-1.78, 3.07, 8.3], [-1.78, 5.13, 9.51], [-0.0, 4.11, 12.14], [-1.78, 3.08, 13.37], [-1.78, 5.13, 14.59], [-0.0, 4.11, 17.24], [-1.78, 3.08, 18.46], [-1.78, 5.13, 19.69], [-0.0, 4.11, 22.33], [-1.78, 3.08, 23.56], [-1.78, 5.13, 24.78], [-0.04, 4.05, 27.23], [-1.77, 3.07, 28.38], [-1.77, -0.96, 30.11], [-2.67, 3.65, 43.34], [-1.78, 2.11, 43.34], [-3.56, 2.11, 41.71], [-2.67, 3.65, 40.07], [-1.78, 2.11, 40.07], [-3.56, 2.11, 38.43], [-2.67, 3.65, 36.77], [-1.78, 2.11, 36.77], [-3.56, 2.11, 35.12], [-2.67, 3.65, 33.48], [-1.78, 2.11, 33.48], [-3.56, 2.11, 31.97], [-2.67, 0.57, 43.34], [-1.78, -0.97, 43.34], [-3.56, -0.97, 41.71], [-2.67, 0.57, 40.07], [-1.78, -0.97, 40.07], [-3.56, -0.97, 38.43], [-2.67, 0.57, 36.77], [-1.78, -0.97, 36.77], [-3.56, -0.97, 35.11], [-2.67, 0.57, 33.48], [-1.78, -0.97, 33.49], [-3.56, -0.96, 31.93], [-0.0, 5.19, 43.34], [-4.45, 0.57, 43.34], [-0.9, 3.65, 41.71], [-0.01, 5.19, 40.07], [-4.45, 0.57, 40.07], [-0.9, 3.65, 38.43], [-0.01, 5.19, 36.77], [-4.45, 0.57, 36.77], [-0.9, 3.65, 35.11], [-0.01, 5.19, 33.48], [-4.45, 0.57, 33.48], [-0.9, 3.65, 31.93], [-0.0, 2.11, 43.34], [-4.45, -2.51, 43.34], [-0.9, 0.57, 41.71], [-0.01, 2.11, 40.07], [-4.45, -2.51, 40.07], [-0.9, 0.57, 38.43], [-0.01, 2.11, 36.77], [-4.45, -2.51, 36.77], [-0.89, 0.57, 35.11], [-0.01, 2.11, 33.49], [-4.45, -2.51, 33.48], [-0.89, 0.57, 31.93]], "relaxed_positions_A": [[-1.78, 1.02, 7.06], [-3.56, -0.01, 8.3], [-3.56, 2.05, 9.51], [-1.78, 1.03, 12.14], [-3.56, 0.0, 13.37], [-3.56, 2.05, 14.59], [-1.78, 1.03, 17.24], [-3.56, 0.0, 18.46], [-3.56, 2.05, 19.69], [-1.78, 1.03, 22.33], [-3.56, 0.0, 23.56], [-3.56, 2.05, 24.78], [-1.77, 0.94, 27.33], [-3.54, 0.13, 28.76], [-3.59, 2.29, 29.8], [-3.56, 4.1, 7.06], [-0.0, 6.15, 8.3], [-0.0, 2.05, 9.51], [-3.56, -2.05, 12.14], [0.0, 0.0, 13.37], [0.0, 2.05, 14.59], [-3.56, -2.05, 17.24], [0.0, 0.0, 18.46], [0.0, 2.05, 19.69], [-3.56, -2.05, 22.33], [0.0, 0.0, 23.56], [0.0, 2.05, 24.78], [-3.52, -1.83, 27.53], [0.03, 6.1, 28.29], [-0.13, 2.59, 30.46], [-0.0, 4.1, 7.06], [-1.78, 3.07, 8.3], [-1.78, 5.13, 9.51], [0.0, 4.11, 12.14], [-1.78, 3.08, 13.37], [-1.78, 5.13, 14.59], [0.0, 4.11, 17.24], [-1.78, 3.08, 18.46], [-1.78, 5.13, 19.69], [0.0, 4.11, 22.33], [-1.78, 3.08, 23.56], [-1.78, 5.13, 24.78], [0.0, 3.99, 27.37], [-1.78, 3.01, 28.4], [-1.78, -0.48, 30.48], [-2.72, 4.12, 43.65], [-1.83, 2.58, 43.65], [-3.61, 2.58, 42.02], [-2.72, 4.12, 40.38], [-1.83, 2.58, 40.38], [-3.61, 2.58, 38.74], [-2.72, 4.12, 37.08], [-1.83, 2.58, 37.08], [-3.61, 2.59, 35.43], [-2.72, 4.13, 33.76], [-1.83, 2.58, 33.76], [-3.61, 2.57, 32.21], [-2.72, 1.04, 43.65], [-1.83, -0.5, 43.65], [-3.61, -0.5, 42.02], [-2.72, 1.04, 40.38], [-1.83, -0.5, 40.38], [-3.61, -0.5, 38.74], [-2.72, 1.04, 37.08], [-1.83, -0.5, 37.08], [-3.61, -0.49, 35.43], [-2.72, 1.04, 33.76], [-1.83, -0.49, 33.81], [-3.61, -0.49, 32.23], [-0.05, 5.66, 43.65], [-4.5, 1.04, 43.65], [-0.94, 4.12, 42.02], [-0.05, 5.66, 40.38], [-4.5, 1.04, 40.38], [-0.94, 4.12, 38.74], [-0.05, 5.66, 37.08], [-4.5, 1.04, 37.08], [-0.94, 4.12, 35.43], [-0.05, 5.66, 33.76], [-4.5, 1.04, 33.76], [-0.94, 4.12, 32.22], [-0.05, 2.58, 43.65], [-4.5, -2.04, 43.65], [-0.94, 1.04, 42.02], [-0.05, 2.58, 40.38], [-4.5, -2.04, 40.38], [-0.94, 1.04, 38.74], [-0.05, 2.58, 37.08], [-4.5, -2.04, 37.08], [-0.94, 1.04, 35.43], [-0.05, 2.58, 33.81], [-4.5, -2.03, 33.76], [-0.94, 1.04, 32.21]], "largest_force_eV_per_A": 0.077}, "run_times": ["structure search with the learned potential PET-MAD and D3 (93 atoms): 150 s on 16 vCPUs (AMD EPYC).", "r²SCAN+rVV10 potentials and edges of a bulk crystal in our DFT code (3 atoms): 4 s on 16 vCPUs (AMD EPYC).", "HSE06 band edges of a bulk crystal in our DFT code (3 atoms): 6 s on 16 vCPUs (Intel Xeon).", "r²SCAN+rVV10 relaxation of a slab in our DFT code, 3 runs (45 to 93 atoms): 34 to 942 s each on 16 vCPUs (AMD EPYC).", "r²SCAN+rVV10 single point of a slab in our DFT code, 3 runs (45 to 93 atoms): 31 to 213 s each on 16 vCPUs (AMD EPYC, Intel Xeon)."]}